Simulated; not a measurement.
{"material": "R-3m NaScO₂(0001) on R-3m YOF(0001)", "family": "junctions of semiconductors and insulators", "design": {"substrate": "YOF", "film": "NaScO2", "fit": 1}, "method": "One abrupt interface between two stoichiometric slabs in vacuum, at 0 K, with the film strained to the substrate. Each crystal was relaxed beforehand in r²SCAN+rVV10 in VASP. The learned potential PET-MAD ranked its faces and endings, and with D3 chose the arrangement, and but for a ferromagnet set the film's thinning and inner displacements and each slab's far face, which DFT holds as they are. r²SCAN+rVV10 in our DFT code (PAW, 480 eV, dipole correction) relaxed up to 6 Å on each side of the interface, and the same atoms of each slab alone, for up to three pairs of endings. The values are those of the pair with the highest work of separation less what its two cuts cost in the potential. Band edges are those of the unstrained bulk crystals in HSE06, plus any spin–orbit shift from r²SCAN in VASP, lined up by the atoms' potentials in each slab's middle, and followed to the interface along any field there.", "check_against_measurements": {"summary": "The valence offsets were compared with published measurements on 103 pairs, whatever face was measured, and the conduction offsets on 40, many of them derived from measured gaps. They were 0.91 and 0.93 eV off (root mean square). Half of the valence offsets were within 0.38 eV, but 19 missed by over 1 eV, and the worst by 3.9 eV. Sorted afterwards, those with a face that is said to be made neutral by a partly filled plane, or with a warning of a field, did no better than predicting no change, and those with a gap of over 6 eV were about 1.2 eV off. The work and the dipole are unchecked. About a fifth of the library was added after this comparison: most of its magnets, ordered alloys and semimetals, every crystal of over 24 atoms, and those with Pr, Nd or a noble gas.", "properties": {"valence offset": {"bar": "missed, with a mean error in a change of 0.92 eV, against a bar of 0.35 and 1.76 for predicting no change", "least_change_taken_as_resolved": "0.95 eV"}, "conduction offset": {"bar": "missed, with a mean error in a change of 0.70 eV, against a bar of 0.35 and 1.42 for predicting no change", "least_change_taken_as_resolved": "0.95 eV"}}}, "known_limit": "Our DFT code often warns that a k-mesh, which is shifted off Γ, lacks the crystal's symmetry. For 107 bulk crystals with that warning, the HSE06 gaps were within 0.1 eV of VASP's. Its effect on the slabs is untested.", "warnings": ["Nothing tests whether the two crystals would react, or whether this interface could be grown. Other faces, endings or oxygen contents can give very different values."], "caution": "Some of these results are doubtful; see the notes after them.", "substrate": {"formula": "YOF", "space_group": "R-3m", "lattice_lengths_A": [3.786, 3.786, 18.832], "face": "(0001)", "cells_in_the_ending": 1, "outer_planes_before_relaxing": "F, Y at 1.0 Å, O at 1.6 Å", "hse06_gap_eV": 6.66, "spin_orbit_coupling_included": true, "bare_ionisation_energy_eV": 7.53, "bare_electron_affinity_eV": 0.87}, "film": {"formula": "NaScO2", "space_group": "R-3m", "lattice_lengths_A": [3.155, 3.155, 16.061], "face": "(0001)", "cells_in_the_ending": 2, "outer_planes_before_relaxing": "Na, O₂ at 1.6 Å, Sc₂ at 2.7 Å", "hse06_gap_eV": 5.79, "spin_orbit_coupling_included": false, "bare_ionisation_energy_eV": 3.6, "bare_electron_affinity_eV": -2.19}, "fit": "4 cells of NaScO₂(0001) on 3 of YOF(0001), with [11-20] along [10-10], in 37.2 Å² and 118 atoms; the film is strained by +3.9% and +3.9% in the plane and −1.7% along its normal", "values": {"valence_offset_eV": 3.86, "conduction_offset_eV": 2.99, "work_of_separation_J_per_m2": 0.3, "shortest_distance_across_A": 2.35, "interface_dipole_eV": -0.07, "alignment": "staggered (type II), with the lower conduction edge in YOF and the higher valence edge in NaScO₂"}, "standard_errors": {}, "definitions": {"valence_offset_eV": "The film's valence edge less the substrate's.", "conduction_offset_eV": "The film's conduction edge less the substrate's.", "work_of_separation_J_per_m2": "The energy to part the interface into two relaxed slabs, with the film still strained.", "shortest_distance_across_A": "The shortest distance between an atom of the substrate and one of the film.", "interface_dipole_eV": "How far joining raises the film's levels against the substrate's, from where a common vacuum level puts them."}, "search": ["the learned potential PET-MAD, with D3's dispersion, relaxed 32 placings, and has a work of separation of 0.70 J/m² for this one", "YOF ends, before relaxing and in one cell of its face, in F, Y at 1.0 Å, O at 1.6 Å", "NaScO₂(0001) is made neutral by a partly filled outer plane, and ends, before relaxing and in 2 cells of its face, in Na, O₂ at 1.6 Å, Sc₂ at 2.7 Å"], "other_endings": [], "bonding": "shortest distance across 2.35 Å (Na–F, the film's atom first); contacts within 1.17 times their covalent radii and 0.7 Å of both atoms' shortest: Na–F 5.4 per nm² at 2.35–2.38 Å", "structure": {"cell_A": [[0.0, 6.558, 0.0], [-5.679, -3.279, 0.0], [0.0, 0.0, 53.76]], "symbols": "F Y O O Y F F Y O O Y F F Y O O Y F F Y O O Y F F Y O O Y F F Y O O Y F F Y O O Y F F Y O O Y F F Y O O Y F Na O O Sc Sc O O Na Na O O Sc Sc O O Na Na O O Sc Sc O O Na Na O O Sc Sc O O Na Na O O Sc Sc O O Na Na O O Sc Sc O O Na Na O O Sc Sc O O Na Na O O Sc Sc O O Na", "substrate_atoms": 54, "positions_from_the_learned_potential_A": [[-1.89, 1.1, 6.71], [-3.79, 2.19, 7.78], [-3.78, 0.0, 8.35], [-3.79, 2.19, 10.03], [-0.0, 0.0, 10.59], [-1.89, 1.09, 11.65], [-1.89, 3.28, 13.01], [-1.89, 1.09, 14.06], [-3.79, 2.19, 14.61], [-1.89, 1.09, 16.33], [-3.79, 2.19, 16.88], [-3.79, 0.0, 17.93], [-3.78, 2.19, 19.34], [-0.0, 6.55, 20.32], [-1.88, 1.09, 20.92], [-1.9, 3.3, 22.62], [-1.87, 1.1, 23.13], [-3.68, 2.19, 24.38], [-3.78, -2.18, 6.71], [-5.68, -1.09, 7.78], [-5.68, 3.28, 8.35], [-5.68, -1.09, 10.03], [-1.89, 3.28, 10.59], [-3.79, 4.37, 11.65], [-3.79, -0.0, 13.01], [-3.79, 4.37, 14.06], [-5.68, -1.09, 14.61], [-3.79, 4.37, 16.33], [-5.68, -1.09, 16.88], [-5.68, 3.28, 17.93], [-0.0, 2.19, 19.33], [-1.89, 3.28, 20.33], [-3.8, -2.18, 20.92], [-3.78, 0.02, 22.62], [-3.81, -2.18, 23.13], [-0.01, 2.19, 24.24], [-5.68, 1.1, 6.71], [-1.89, 5.46, 7.78], [-1.89, 3.28, 8.35], [-1.89, -1.09, 10.03], [-3.79, 0.0, 10.59], [-5.68, 1.09, 11.65], [-0.0, 6.56, 13.01], [-5.68, 1.09, 14.06], [-1.89, 5.46, 14.61], [-0.0, 4.37, 16.33], [-1.89, 5.46, 16.88], [-1.89, 3.28, 17.93], [-1.9, -1.09, 19.34], [-3.79, 0.0, 20.33], [-0.0, 4.37, 20.93], [-5.68, 3.24, 22.65], [-0.0, 4.34, 23.16], [-1.99, -1.09, 24.36], [-1.68, 0.72, 47.05], [-5.59, -2.56, 45.67], [-2.64, 2.36, 45.79], [-3.69, 0.72, 44.76], [-0.79, 2.36, 44.62], [-1.78, 0.72, 43.61], [-4.57, 2.36, 43.64], [-2.72, 2.36, 42.09], [-5.53, -2.56, 42.06], [-0.81, 2.36, 40.52], [-3.65, 0.72, 40.52], [-4.6, 2.36, 39.44], [-1.76, 0.72, 39.44], [-2.7, 2.36, 38.37], [-5.54, 0.72, 38.37], [-3.65, 0.72, 36.81], [-0.81, 2.36, 36.81], [-1.76, 0.72, 35.25], [-4.6, 2.36, 35.25], [-5.54, -2.56, 34.18], [-2.7, 2.36, 34.18], [-3.65, 0.72, 33.1], [-0.81, 2.36, 33.1], [-4.61, 2.35, 31.5], [-1.75, 0.72, 31.47], [-2.68, 2.35, 30.02], [-5.57, -2.56, 29.98], [-0.78, 2.36, 28.81], [-3.67, 0.72, 28.96], [-4.56, 2.36, 27.96], [-1.82, 0.73, 27.83], [-2.85, 2.36, 26.49], [-1.68, 4.0, 47.05], [-5.59, 0.72, 45.67], [-2.64, -0.92, 45.79], [-3.69, 4.0, 44.76], [-0.79, 5.64, 44.62], [-1.78, 4.0, 43.61], [-4.57, -0.92, 43.64], [-2.72, -0.92, 42.09], [-5.53, 0.72, 42.06], [-0.81, 5.63, 40.52], [-3.65, 4.0, 40.52], [-4.6, -0.92, 39.44], [-1.76, 4.0, 39.44], [-2.7, -0.92, 38.37], [-5.54, -2.56, 38.37], [-3.65, 4.0, 36.81], [-0.81, 5.64, 36.81], [-1.76, 4.0, 35.25], [-4.6, -0.92, 35.25], [-5.54, 0.72, 34.18], [-2.7, -0.92, 34.18], [-3.65, 4.0, 33.1], [-0.81, 5.64, 33.1], [-4.61, -0.92, 31.49], [-1.75, 3.99, 31.47], [-2.68, -0.92, 30.02], [-5.57, 0.72, 29.98], [-0.77, 5.64, 28.84], [-3.67, 4.0, 28.96], [-4.54, -0.92, 27.94], [-1.82, 3.98, 27.83], [-2.7, -0.92, 26.5]], "relaxed_positions_A": [[-1.89, 1.1, 6.71], [-3.79, 2.19, 7.78], [-3.78, 0.0, 8.35], [-3.79, 2.19, 10.03], [-0.0, 0.0, 10.59], [-1.89, 1.09, 11.65], [-1.89, 3.28, 13.01], [-1.89, 1.09, 14.06], [-3.79, 2.19, 14.61], [-1.89, 1.09, 16.33], [-3.79, 2.19, 16.88], [-3.79, 0.0, 17.93], [-3.78, 2.18, 19.31], [0.0, 6.54, 20.35], [-1.88, 1.09, 20.91], [-1.9, 3.29, 22.6], [-1.87, 1.09, 23.15], [-3.7, 2.19, 24.27], [-3.78, -2.18, 6.71], [-5.68, -1.09, 7.78], [-5.68, 3.28, 8.35], [-5.68, -1.09, 10.03], [-1.89, 3.28, 10.59], [-3.79, 4.37, 11.65], [-3.79, 0.0, 13.01], [-3.79, 4.37, 14.06], [-5.68, -1.09, 14.61], [-3.79, 4.37, 16.33], [-5.68, -1.09, 16.88], [-5.68, 3.28, 17.93], [0.0, 2.18, 19.3], [-1.89, 3.28, 20.35], [-3.8, -2.19, 20.91], [-3.78, 0.01, 22.6], [-3.8, -2.19, 23.15], [-0.0, 2.17, 24.15], [-5.68, 1.1, 6.71], [-1.89, 5.46, 7.78], [-1.89, 3.28, 8.35], [-1.89, -1.09, 10.03], [-3.79, 0.0, 10.59], [-5.68, 1.09, 11.65], [0.0, 6.56, 13.01], [-5.68, 1.09, 14.06], [-1.89, 5.46, 14.61], [0.0, 4.37, 16.33], [-1.89, 5.46, 16.88], [-1.89, 3.28, 17.93], [-1.89, -1.1, 19.3], [-3.79, 0.0, 20.35], [0.0, 4.36, 20.92], [-5.68, 3.23, 22.62], [0.0, 4.35, 23.21], [-1.97, -1.09, 24.26], [-1.69, 0.73, 46.95], [-5.59, -2.55, 45.58], [-2.65, 2.37, 45.7], [-3.7, 0.73, 44.66], [-0.8, 2.37, 44.53], [-1.79, 0.73, 43.51], [-4.57, 2.37, 43.54], [-2.72, 2.37, 42.0], [-5.54, -2.55, 41.97], [-0.82, 2.37, 40.42], [-3.66, 0.73, 40.42], [-4.6, 2.37, 39.35], [-1.76, 0.73, 39.35], [-2.71, 2.37, 38.27], [-5.55, 0.73, 38.27], [-3.66, 0.73, 36.72], [-0.82, 2.37, 36.72], [-1.76, 0.73, 35.16], [-4.6, 2.37, 35.16], [-5.55, -2.55, 34.08], [-2.71, 2.37, 34.08], [-3.66, 0.73, 33.01], [-0.82, 2.37, 33.01], [-4.61, 2.37, 31.46], [-1.75, 0.73, 31.43], [-2.69, 2.37, 29.89], [-5.58, -2.54, 29.85], [-0.78, 2.37, 28.72], [-3.67, 0.73, 28.87], [-4.58, 2.37, 27.83], [-1.82, 0.75, 27.69], [-2.84, 2.38, 26.48], [-1.69, 4.01, 46.95], [-5.59, 0.73, 45.58], [-2.65, -0.91, 45.7], [-3.7, 4.01, 44.66], [-0.8, 5.65, 44.53], [-1.79, 4.01, 43.51], [-4.57, -0.91, 43.54], [-2.72, -0.91, 42.0], [-5.54, 0.73, 41.97], [-0.82, 5.65, 40.42], [-3.66, 4.01, 40.42], [-4.6, -0.91, 39.35], [-1.76, 4.01, 39.35], [-2.71, -0.91, 38.27], [-5.55, -2.55, 38.27], [-3.66, 4.01, 36.72], [-0.82, 5.65, 36.72], [-1.76, 4.01, 35.16], [-4.6, -0.91, 35.16], [-5.55, 0.73, 34.08], [-2.71, -0.91, 34.08], [-3.66, 4.01, 33.01], [-0.82, 5.65, 33.01], [-4.62, -0.91, 31.46], [-1.75, 4.0, 31.43], [-2.69, -0.91, 29.89], [-5.58, 0.73, 29.85], [-0.77, 5.65, 28.76], [-3.67, 4.01, 28.88], [-4.54, -0.91, 27.8], [-1.82, 4.0, 27.7], [-2.71, -0.9, 26.49]], "largest_force_eV_per_A": 0.029}, "notes_on_the_results": {"warnings": ["In the slab of NaScO₂, the elements' potentials have shifted from the bulk's by amounts that differ by 0.45 eV, and their mean places its edges.", "Alone, the slab of NaScO₂ has states deep in its gap, as a face that isn't fully reconstructed does. Its bare levels, the dipole and the work may therefore be far from a real surface's."]}, "run_times": ["structure search with the learned potential PET-MAD and D3 (118 atoms): 193 s on 16 vCPUs (AMD EPYC).", "r²SCAN+rVV10 potentials and edges of a bulk crystal in our DFT code, 2 runs (4 to 6 atoms): 4 to 11 s each on 16 vCPUs (AMD EPYC).", "HSE06 band edges of a bulk crystal in our DFT code, 2 runs (4 to 6 atoms): 6 to 9 s each on 16 vCPUs (AMD EPYC).", "r²SCAN+rVV10 relaxation of a slab in our DFT code, 3 runs (54 to 118 atoms): 47 to 1,364 s each on 16 vCPUs (AMD EPYC, Intel Xeon).", "r²SCAN+rVV10 single point of a slab in our DFT code, 3 runs (54 to 118 atoms): 19 to 88 s each on 16 vCPUs (AMD EPYC, Intel Xeon)."]}